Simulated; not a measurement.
{"interface": "coincidence interface of Ir(111) with β-Si3N4(0001)", "series": ["Clean interfaces of Ir(111) with liners and caps", "Clean interfaces of conductors with β-Si3N4(0001)"], "method": "Plane-wave PAW r²SCAN in our DFT code, at 0 K, with a smooth cutoff centred on 570 eV. The cell is a superlattice of 293 atoms and 160 Å², with no vacuum. The wire, Ir, has its own lattice, and its partner is strained to fit. The atoms and the period were relaxed with 2×2 k-points in the plane and 0.25 eV of Gaussian smearing. The works are from single points with 3×3 k-points and 0.2 eV, extrapolated to no smearing, each with a search for lower electronic states, magnetic ones included. The superlattice's k-points are staggered along z on purpose, for which our DFT code can warn of an asymmetric mesh. A parted cell has 13 Å of vacuum and a dipole correction, and was shaken and relaxed, with the atoms at the superlattice's second interface held. No reconstruction of a bare face was searched for. r²SCAN+rVV10, PBEsol and RPBE are single points on those structures, scaled to their own volumes of Ir.", "search": "The learned potentials PET-MAD-XS and PET-MAD proposed forms of a slab, in two independent searches. They made 104 relaxations and 112 short anneals, over translations of one crystal and over the number of Ir atoms at the interface. DFT's low forms then had 12 anneals of 20 ps on another learned potential. The orientation and the partner's termination were chosen, and not searched. The interface was kept sharp, so mixing and reaction weren't tried. r²SCAN relaxed 16 of the forms. The lowest (on the finer mesh, where several were close), or a more symmetric one within 0.03 eV of it, was closed into the superlattice, whose second interface is as cut. That was relaxed again when shaken, and with the potential's likeliest vacancies and extra Ir atoms. Nothing there was over 0.05 eV lower.", "known_errors": "On the same structures of nine interfaces with small repeats and no magnetic metal, two of them with compound wires, VASP's r²SCAN (with rVV10 for one), on other k-points, gave works of separation within 0.05 J/m², and within 1.4%, of our DFT code's. In 12 interfaces with elemental wires that were drawn at random, and in five on SiO2, further anneals of twice the length, from another seed, found no form over 0.05 eV lower. No conductor's thickness was tested. A real liner is often amorphous, off its formula, oxidised or mixed with the wire, and a small cell has no widely spaced misfit dislocations.", "lab_check": "This sort missed its lab check, of works of adhesion. Differences between pairs were off by 1.35 J/m², or 143% of their measured size. Ours was the weakest of the one to three interfaces that we calculated for a pair. Those are at 0 K, and their bare faces can be far more reactive than real ones, while most measurements were made hot.", "works": {"about": "The work of adhesion parts the two materials, and leaves a perfect face of Ir. It's also the work of separation. The last work parts the wire itself, and leaves its 25 nearest atoms in the cell on the partner, in the nearest minimum.", "work_of_adhesion_J_m2": {"r²SCAN": 2.36, "r²SCAN+rVV10": 2.9, "PBEsol": 2.52, "RPBE": 1.69}, "work_of_parting_within_the_wire_J_m2": {"r²SCAN": 4.24, "r²SCAN+rVV10": 5.07, "PBEsol": 4.7, "RPBE": 3.49}, "weaker_cut_by_the_works_of_separation_and_of_parting": {"between the materials": ["r²SCAN", "r²SCAN+rVV10", "PBEsol", "RPBE"]}}, "r²SCAN": {"surface_cells_of_wire_and_partner": [25, 3], "angle_between_their_shortest_lattice_vectors_deg": 30.0, "wire_strain_percent": 0, "partner_principal_strains_percent": [3.2, 3.2], "wire_thickness_A": 10.9, "partner_thickness_A": 12.0, "wire_atoms_in_a_full_layer": 25, "wire_atoms_added_at_the_interface": 0, "wires_outer_layers": [{"atoms": 25, "spacing_from_the_partners_first_layer_A": 2.03}], "pairs_across_the_interface": {"Ir-N": {"shortest_A": 2.04, "within_2.54_A": {"pairs_per_nm2": 9.4, "mean_A": 2.15}}, "Ir-Si": {"shortest_A": 2.26, "within_3.02_A": {"pairs_per_nm2": 13.7, "mean_A": 2.55}}}, "layers": {"the wire's first layer": {"Ir": {"atoms": 25, "bader_charge_e": -0.09, "range_of_heights_A": 0.49}}, "the partner's first layer": {"N": {"atoms": 12, "bader_charge_e": -1.96, "range_of_heights_A": 0.68}, "Si": {"atoms": 9, "bader_charge_e": 2.81, "range_of_heights_A": 0.09}}, "the wire's middle": {"Ir": {"atoms": 25, "bader_charge_e": 0.0}}, "the partner's middle": {"N": {"atoms": 24, "bader_charge_e": -2.39}, "Si": {"atoms": 18, "bader_charge_e": 3.19}}}, "work_functions_of_the_bare_faces_eV": {"wire": 5.54}, "with_more_or_fewer_of_the_wires_atoms": {"about": "These are on the relaxations' mesh, with atoms taken from or given to bulk Ir. The search's slabs have only about 8 Å of the wire, with a free face, and could slide and rebuild. The defects began in the wire's first two layers, and were relaxed with the period and the second interface held, so the two can differ.", "lowest_formation_energy_found_in_the_superlattice_eV": {"vacancy": 0.36}, "lowest_slab_found_by_atoms_added_eV": {"-3": 1.97, "-2": 1.86, "-1": 0.23, "0": 0.0, "+1": 0.93}}}, "structure": {"about": "The superlattice's repeat, relaxed in r²SCAN, in Å. The interface is at z = 11.45, with the wire below it, and x is the wire's [-101].", "cell": [[13.593, 0.0, 0.0], [-6.797, 11.772, 0.0], [-0.662, -0.207, 22.904]], "atoms": ["Ir 0.954 4.197 1.370", "Ir -2.969 6.338 1.383", "Ir 10.735 1.868 1.389", "Ir -0.253 11.193 1.434", "Ir 5.171 1.795 1.435", "Ir -3.002 11.196 1.440", "Ir -0.175 1.789 1.442", "Ir -0.320 6.565 1.455", "Ir 9.219 4.051 1.470", "Ir 2.485 6.605 1.521", "Ir 5.256 11.116 1.526", "Ir 7.773 6.460 1.530", "Ir 1.130 8.877 1.570", "Ir 2.544 11.290 1.570", "Ir -4.312 8.729 1.578", "Ir -5.702 11.151 1.582", "Ir 6.486 4.155 1.584", "Ir 3.691 4.161 1.587", "Ir -1.621 4.132 1.635", "Ir 3.842 8.855 1.643", "Ir 6.515 8.815 1.656", "Ir 5.148 6.513 1.658", "Ir -1.596 8.893 1.679", "Ir 7.839 1.787 1.680", "Ir 2.469 1.737 1.694", "Ir 1.071 5.692 3.639", "Ir 11.976 1.025 3.642", "Ir 9.269 5.686 3.650", "Ir 1.106 10.444 3.742", "Ir -1.628 10.464 3.743", "Ir 6.496 0.970 3.744", "Ir 3.857 0.972 3.745", "Ir -4.335 10.393 3.747", "Ir 5.147 3.345 3.752", "Ir 3.834 10.452 3.768", "Ir 2.434 8.076 3.771", "Ir 7.902 8.028 3.773", "Ir -0.256 8.048 3.776", "Ir 3.774 5.709 3.785", "Ir -1.619 5.695 3.786", "Ir -0.266 3.345 3.790", "Ir 7.897 3.365 3.792", "Ir 6.527 5.682 3.792", "Ir 1.074 0.990 3.803", "Ir 6.547 10.422 3.804", "Ir 9.273 1.031 3.810", "Ir 10.622 3.363 3.811", "Ir -2.973 8.032 3.813", "Ir 5.168 8.061 3.827", "Ir 2.426 3.343 3.831", "Ir 7.897 0.223 5.945", "Ir -0.269 9.635 5.954", "Ir -4.361 7.266 5.962", "Ir -2.993 9.625 5.963", "Ir -1.612 7.259 5.964", "Ir 2.454 9.637 5.974", "Ir 2.448 4.933 5.976", "Ir -0.244 4.917 5.977", "Ir 1.121 7.274 5.977", "Ir 6.541 2.563 5.977", "Ir 2.437 0.211 5.981", "Ir 5.153 4.904 5.981", "Ir 3.810 2.557 5.983", "Ir -1.630 2.545 5.983", "Ir -5.700 9.626 5.986", "Ir 10.628 0.205 5.991", "Ir 7.888 4.939 5.991", "Ir -2.994 4.937 5.991", "Ir 5.166 0.219 5.995", "Ir 9.262 2.587 6.009", "Ir 3.799 7.280 6.011", "Ir 1.079 2.557 6.012", "Ir -0.281 0.208 6.017", "Ir 6.529 7.265 6.020", "Ir 5.180 9.633 6.026", "Ir -1.627 8.828 8.130", "Ir -2.981 11.180 8.138", "Ir -0.252 6.494 8.150", "Ir 1.091 8.838 8.151", "Ir -0.195 11.249 8.152", "Ir 2.474 11.202 8.160", "Ir -1.609 4.148 8.164", "Ir 5.190 1.786 8.189", "Ir 3.795 4.135 8.190", "Ir 6.539 4.134 8.191", "Ir 5.151 6.465 8.192", "Ir 7.913 1.796 8.193", "Ir 3.789 8.837 8.200", "Ir -3.044 6.535 8.208", "Ir 1.094 4.146 8.209", "Ir 10.643 1.791 8.227", "Ir -5.716 11.216 8.229", "Ir 6.516 8.841 8.232", "Ir 9.259 4.159 8.232", "Ir -4.354 8.830 8.234", "Ir 2.470 1.757 8.237", "Ir -0.274 1.758 8.258", "Ir 7.903 6.520 8.268", "Ir 5.170 11.168 8.330", "Ir 2.420 6.487 8.348", "Ir -1.497 10.415 10.185", "Ir -1.669 5.816 10.257", "Ir -0.291 8.037 10.304", "Ir 9.289 0.993 10.341", "Ir 5.072 7.992 10.343", "Ir 2.452 3.329 10.347", "Ir -4.341 10.452 10.355", "Ir 1.153 10.381 10.363", "Ir 6.530 5.684 10.398", "Ir 3.917 0.914 10.404", "Ir -0.245 3.272 10.419", "Ir 5.206 3.284 10.420", "Ir 10.674 3.416 10.422", "Ir 7.939 3.359 10.429", "Ir 6.703 0.981 10.442", "Ir 3.801 5.559 10.485", "Ir 11.904 0.936 10.490", "Ir 7.838 8.108 10.501", "Ir 1.155 1.044 10.506", "Ir 9.212 5.806 10.511", "Ir 6.572 10.417 10.516", "Ir -2.944 8.198 10.574", "Ir 0.973 5.627 10.581", "Ir 2.317 7.995 10.665", "Ir 3.782 10.351 10.673", "N 2.163 9.653 11.975", "N 7.010 9.306 12.368", "Si 5.172 1.828 12.421", "Si -1.438 10.380 12.447", "Si 5.243 9.520 12.451", "Si -4.207 11.550 12.459", "Si 9.373 3.758 12.459", "Si 5.787 6.307 12.478", "N 4.780 7.820 12.479", "N -2.336 8.892 12.490", "N 4.321 0.197 12.498", "Si -1.177 2.577 12.503", "N 1.691 1.235 12.505", "Si -1.573 5.517 12.505", "N 6.805 1.330 12.511", "N -2.402 3.863 12.513", "N 11.580 1.089 12.514", "Si 3.227 6.899 12.515", "N 0.152 5.422 12.526", "N 8.991 5.415 12.530", "N 4.256 5.402 12.653", "Si 1.545 10.218 13.647", "N 9.073 0.046 13.686", "N -0.247 10.324 13.750", "N 2.203 3.910 13.770", "Si 7.952 1.417 13.780", "Si 10.859 0.212 13.786", "Si -5.585 9.285 13.820", "Si 1.463 2.297 13.824", "N -4.571 7.863 13.837", "Si -2.820 8.012 13.853", "Si 1.157 5.336 13.877", "Si 8.387 6.248 13.881", "N 8.944 2.871 13.881", "N 4.711 2.634 13.885", "N 4.756 10.357 13.887", "Si 3.914 4.186 13.890", "N -2.096 6.407 13.910", "N 2.238 6.744 13.914", "N -4.571 10.685 13.914", "N -0.238 2.619 13.956", "N 6.636 6.321 13.957", "N 2.005 9.314 15.144", "N 4.519 0.015 15.214", "Si -1.230 10.329 15.240", "N 4.510 7.851 15.255", "Si 5.232 1.658 15.267", "N 6.991 1.444 15.268", "Si 2.732 7.691 15.271", "N 6.997 9.284 15.276", "N 11.320 1.050 15.278", "N 2.003 1.445 15.279", "N -2.267 8.887 15.285", "Si -4.055 11.599 15.291", "N -2.314 3.926 15.302", "Si 5.242 9.472 15.304", "Si 9.517 3.738 15.307", "N 0.182 5.389 15.329", "N 8.833 5.363 15.331", "Si -1.586 5.547 15.334", "Si -1.262 2.507 15.335", "Si 5.558 6.409 15.337", "N 4.488 5.001 15.337", "Si 1.532 10.159 16.640", "N 9.044 0.006 16.671", "N -0.235 10.317 16.673", "Si 7.994 1.439 16.696", "Si 10.809 0.191 16.705", "Si 1.518 2.319 16.715", "Si -5.599 9.288 16.719", "N 4.749 2.510 16.720", "Si -2.786 8.042 16.722", "N -4.568 10.740 16.723", "N 2.217 6.850 16.726", "N 2.239 3.946 16.728", "N -4.552 7.856 16.734", "N 4.744 10.341 16.737", "Si 1.198 5.389 16.737", "Si 8.323 6.233 16.746", "N 9.024 2.884 16.749", "Si 4.005 4.126 16.756", "N -0.253 2.484 16.763", "N -2.060 6.421 16.767", "N 6.551 6.405 16.769", "N 2.013 9.295 18.110", "N 4.516 0.006 18.117", "Si -1.232 10.343 18.121", "N 7.009 1.456 18.140", "Si 5.236 1.629 18.145", "Si -4.050 11.595 18.149", "N 2.007 1.447 18.149", "N -2.265 8.893 18.149", "N 11.320 1.044 18.151", "N 6.997 9.315 18.165", "Si 2.746 7.676 18.173", "N 0.204 5.396 18.174", "N 8.801 5.358 18.179", "Si 5.226 9.481 18.187", "Si 9.541 3.744 18.191", "N 4.527 4.979 18.193", "N 4.511 7.859 18.198", "Si -1.245 2.492 18.199", "Si -1.565 5.552 18.202", "Si 5.558 6.429 18.210", "N -2.287 3.929 18.219", "N -0.237 10.332 19.556", "Si 1.522 10.143 19.567", "Si 8.011 1.446 19.572", "Si -2.786 8.034 19.580", "N -4.554 10.737 19.581", "N 4.747 2.496 19.582", "Si 1.519 2.319 19.583", "Si 10.815 0.195 19.586", "Si 1.201 5.379 19.599", "Si 8.319 6.231 19.606", "Si -5.606 9.312 19.607", "N 2.248 6.808 19.608", "N 9.050 0.000 19.614", "N 4.727 10.346 19.618", "Si 4.035 4.119 19.626", "N 6.560 6.431 19.636", "N 9.039 2.896 19.636", "N -4.560 7.859 19.639", "N -0.253 2.482 19.640", "N -2.049 6.415 19.642", "N 2.253 3.944 19.646", "N 6.979 1.462 20.963", "N 4.523 0.003 20.964", "N -2.249 8.920 20.965", "N 2.027 1.412 20.970", "Si -1.275 10.360 20.984", "Si 5.244 1.575 20.997", "Si 2.797 -0.150 20.997", "N 11.264 1.145 21.000", "N 0.154 5.288 21.009", "N 8.917 5.367 21.014", "N 1.953 9.210 21.017", "N 6.962 9.413 21.047", "N 4.636 4.958 21.062", "Si -1.239 2.528 21.108", "Si 9.570 3.732 21.108", "Si -1.589 5.540 21.111", "Si 2.742 7.613 21.112", "Si 5.185 9.518 21.121", "Si 5.614 6.447 21.135", "N 4.514 7.858 21.194", "N -2.284 3.933 21.216", "N 2.162 6.594 22.355", "N 4.593 10.528 22.363", "N 8.872 -0.081 22.366", "N 6.786 6.453 22.375", "N -4.546 8.063 22.375", "Si 10.645 0.282 22.378", "Si 1.222 5.179 22.379", "N 2.426 3.825 22.381", "Si 8.481 6.345 22.387", "N -0.333 10.408 22.403", "Si 1.342 10.043 22.408", "N -4.419 10.777 22.409", "N 4.719 2.359 22.413", "Si -2.733 8.147 22.429", "Si 7.887 1.444 22.430", "Si -5.604 9.538 22.435", "Si 1.595 2.211 22.436", "Si 4.230 4.003 22.446", "N 9.013 2.805 22.500", "N -0.151 2.511 22.500", "N -2.120 6.487 22.500"]}, "run_times": ["search for the interface's forms with the learned potentials PET-MAD-XS and PET-MAD, 2 runs (268 atoms): 1,262 to 2,171 s each on 16 vCPUs (AMD EPYC, Intel Xeon).", "r²SCAN relaxation of a bulk crystal, in our DFT code, 2 runs (4 to 14 atoms): 9 to 11 s each on 8 vCPUs (AMD EPYC).", "r²SCAN relaxation, in our DFT code, 25 runs (265 to 294 atoms): 16 to 41 s each on one H200.", "r²SCAN relaxation, in our DFT code, 2 runs (267 to 293 atoms): 12 to 32 s each on one H100.", "anneals by molecular dynamics, and relaxations with a learned potential, and not DFT, 3 runs (267 to 269 atoms): 486 to 530 s each on one shared H100.", "r²SCAN single point, in our DFT code, 7 runs (267 to 293 atoms): 16 to 151 s each on one H200.", "search for the second interface's translation with the learned potential PET-MAD (293 atoms): 273 s on 8 vCPUs (AMD EPYC).", "search for vacancies and extra atoms with the learned potential PET-MAD (293 atoms): 458 s on 16 vCPUs (AMD EPYC).", "r²SCAN+rVV10 relaxation of a bulk crystal, in our DFT code (4 atoms): 14 s on 8 vCPUs (AMD EPYC).", "r²SCAN+rVV10 single point, in our DFT code, 4 runs (293 atoms): 93 to 148 s each on one H200.", "PBEsol relaxation of a bulk crystal, in our DFT code (4 atoms): 13 s on 8 vCPUs (AMD EPYC).", "PBEsol single point, in our DFT code, 4 runs (293 atoms): 54 to 66 s each on one H200.", "RPBE relaxation of a bulk crystal, in our DFT code (4 atoms): 10 s on 8 vCPUs (AMD EPYC).", "RPBE single point, in our DFT code, 4 runs (293 atoms): 52 to 76 s each on one H200."]}